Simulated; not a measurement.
{"reaction": "MoCp2Cl2 + Al(CH3)3 → Mo(CH3)Cp2Cl + Al(CH3)2Cl", "what": "Exchange of ligands in the gas: Cl on Mo changes places with CH3 on the Al of Al(CH3)3.", "abbreviations": {"Cp": "cyclopentadienyl, C5H5"}, "about": "One reaction of two uncharged molecules in the gas. The first is a precursor for atomic layer or chemical vapour deposition, a fragment of one or the product of its earlier exchanges, and the other a co-reactant, etchant, by-product or radical that it may meet. Such reactions run where doses overlap, and are only analogues of those on a surface. The reaction was listed by rule, so the same pair may react faster in another way, and its molecules may never have been made. Each is taken as a monomer, though some, such as BH3 and many of Al's, dimerise. Formulas show which atoms are joined, and no multiple bonds.", "method": {"program": "PySCF 2.15.1, in Gaussian basis sets with density fitting. Elements beyond Kr have scalar-relativistic core potentials, and lighter ones no relativity.", "search": "The learned potential OrbMol-v2 searched each molecule's shapes, conformers and spins. It sought the path from random guesses with the bonds half made, and by drawing the free molecules together, and followed each saddle down on both sides. Isomers of one complex are taken to interconvert freely.", "structures": "The lowest few forms of each molecule and the lowest path's saddles were relaxed in ωB97X-D3(BJ), in def2-TZVP with def2-SVP on C and H. So were that path's intermediates, and the reactants' complex and the deepest one where the potential binds them by over 34 kJ/mol, in one whole spin. That functional also gave the harmonic vibrations (by finite differences), the dipoles, the Mayer bond orders and the Hirshfeld charges, whose free atoms are spherical, spin-restricted Hartree–Fock ones.", "energies": "Single points on those structures in def2-TZVPD, with no counterpoise correction. ωB97M-V is the main method, and each molecule has the spin that is lowest in it. Open shells are unrestricted, and so is a singlet saddle, pair's complex or molecule with a partly filled d shell, where ωB97X-D3(BJ) finds that lower. Those states were tested for stability only in that functional, from which the others start. The d⁰ molecules of Cr, Ru and Os were tested too, unless a doubt says otherwise, but are taken as open shells only where all four functionals prefer that by 8 kJ/mol or more, since exact exchange favours it. Other singlet molecules are restricted and untested. r²SCAN has no exact exchange, and usually puts barriers too low. Spin–orbit coupling is left out, but for the levels of free O, OH and halogen atoms, which are from separate first-order PBE0 runs in our DFT code.", "thermal_terms": "Ideal gases at 1 bar, of rigid rotors with unscaled harmonic vibrations, each in one conformer. The entropy of modes under about 100 cm⁻¹ is damped by Grimme's formula. All the methods share these terms.", "rates": "Transition-state theory from the free reactants over each saddle, with Eckart's tunnelling. That is in series with their meeting, as hard spheres 5 Å across, and with the products' parting, by detailed balance with such a meeting (or for a single product, with its falling apart at kT/h). They're forward rates, in the limit of high pressure, with any complex in a steady state. An error of 10 kJ/mol changes one eightfold at 300 °C. The shared entropies' error can be tenfold too, and isn't in the spread."}, "known_errors": ["Against measurements on small molecules, ωB97M-V missed three of our five marks. Its reaction enthalpies are off by 7 kJ/mol on average (8%) in 27 cases with no transition metal, which passed, and by 20 (24%) in 14 with one, which missed. Its 16 rates of abstraction are off threefold on average, which passed. Its 12 other rates are off twentyfold, and their changes between like cases by 106%, which missed. The worst are its only two of transition metals: Ti(NMe2)4 with NH3 is ten million times too slow, for no known reason, and Fe(CO)4 with H2, which changes spin, 20,000 times too fast. Its 20 activation energies are off by 7 kJ/mol (42%), which missed. In that order CCSD(T), which lacks that Ti case, is off by 6%, 16%, elevenfold, eightfold and 21%. Four more cases have no calculated rate. Nearly all the rates are of silanes and germanes, and none is of Mo, W, Ru, Rh or Ir, nor of an exchange between centres, a silylation, an addition to an oxo or a transfer of O.", "In 47 random cases with a rate, most of them small, a separate search from other random starts gave one over ten times higher in 1 (2%), by 300,000 times, and over ten times lower in 2.", "DFT refines only the potential's lowest saddle for a stage, unless that fails. "], "molecules": {"MoCp2Cl2": {"spin": "singlet", "reacting_bonds": ["Mo–Cl 2.44 Å, order 0.91"], "charges_e": ["Mo +0.50"], "dipole_D": 7.45, "symmetry_number": 1}, "Al(CH3)3": {"spin": "singlet", "reacting_bonds": ["Al–C 1.96 Å, order 1.05"], "dipole_D": 0.01, "symmetry_number": 6}, "Mo(CH3)Cp2Cl": {"spin": "singlet", "reacting_bonds": ["Mo–C 2.21 Å, order 0.98"], "charges_e": ["Mo +0.49"], "dipole_D": 5.47, "symmetry_number": 1}, "Al(CH3)2Cl": {"spin": "singlet", "reacting_bonds": ["Al–Cl 2.11 Å, order 1.14"], "charges_e": ["Al +0.58"], "dipole_D": 2.18, "symmetry_number": 2}}, "reaction_enthalpy_at_298_K_kJ_mol": {"ωB97M-V": -50.1, "PW6B95-D3(BJ)": -48.6, "PBE0-D3(BJ)": -49.3, "r²SCAN-D4": -51.0, "range": "2.4 kJ/mol, 5% of their mean size", "signs": "agree"}, "of_which_zero_point_kJ_mol": 6.5, "reaction_entropy_at_298_K_J_mol_K": -11.1, "ωB97M-V_reaction_free_energy_at_1_bar_kJ_mol": {"100 °C": -46.3, "200 °C": -45.6, "300 °C": -45.0, "400 °C": -44.4}, "paths": [{"whole_spin": "singlet", "tries": 248, "path": "The lowest that one search found. A lower one may exist.", "another_search": "Those tries were in two searches, of which the other gave a path that DFT didn't confirm whole.", "stages": [{"saddle_between": "the reactants' complex and the products' complex, by descents in DFT", "imaginary_mode_cm-1": "40i", "enthalpy_over_the_free_reactants_at_298_K_kJ_mol": {"ωB97M-V": 23.1, "PW6B95-D3(BJ)": 25.8, "PBE0-D3(BJ)": 23.6, "r²SCAN-D4": 17.6, "range": "8.2 kJ/mol, 36% of their mean size", "signs": "agree"}, "of_which_zero_point_kJ_mol": 1.5, "entropy_at_298_K_J_mol_K": -184.3, "parting": ["Mo–Cl 3.85 Å, order 0.05", "Al–C 2.00 Å, order 0.98"], "forming": ["Mo–C 4.49 Å, order 0.00", "Al–Cl 2.30 Å, order 0.64"], "charge_on_the_first_reactants_atoms_e": 0.47, "spin_on_them": 0.0, "structure_Å": "Mo 0.00 0.00 0.00; C 1.32 0.04 1.92; H 2.14 -0.67 1.99; C 1.33 1.32 1.30; H 2.20 1.80 0.86; C 0.01 1.86 1.32; H -0.30 2.84 0.96; C -0.81 0.89 1.95; H -1.88 1.00 2.16; C -0.01 -0.24 2.30; H -0.34 -1.18 2.75; C -2.16 -0.69 0.03; H -2.84 -0.47 0.85; C -1.35 -1.86 -0.08; H -1.22 -2.66 0.66; C -0.69 -1.80 -1.32; H 0.05 -2.52 -1.66; C -1.06 -0.59 -1.97; H -0.67 -0.23 -2.92; C -1.97 0.12 -1.13; H -2.47 1.06 -1.36; Cl 1.74 0.34 -1.46; Cl 1.11 -3.28 1.69; Al 1.69 -4.54 -0.15; C 2.74 -3.30 -1.32; H 2.18 -2.60 -1.96; H 3.44 -2.69 -0.72; H 3.36 -3.91 -2.00; C 2.76 -6.03 0.58; H 3.07 -6.73 -0.22; H 2.19 -6.61 1.32; H 3.68 -5.67 1.07; C -0.05 -5.12 -0.97; H -0.13 -6.22 -0.90; H -0.96 -4.72 -0.49; H -0.13 -4.87 -2.05"}], "lowest_complexes_found": [{"what": "the products' complex", "enthalpy_over_the_free_reactants_at_298_K_kJ_mol": {"ωB97M-V": -167.5, "PW6B95-D3(BJ)": -165.2, "PBE0-D3(BJ)": -162.5, "r²SCAN-D4": -160.0, "range": "7.5 kJ/mol, 5% of their mean size", "signs": "agree"}, "entropy_at_298_K_J_mol_K": -207.4, "parting": ["Mo–Cl 4.10 Å, order 0.02", "Al–C 5.22 Å, order 0.00"], "forming": ["Mo–C 2.21 Å, order 1.04", "Al–Cl 2.19 Å, order 0.91"], "other_bonds_between_the_two": ["Cl–Al 2.34 Å, order 0.57"], "charge_on_the_first_reactants_atoms_e": 0.26}, {"what": "the reactants' complex", "enthalpy_over_the_free_reactants_at_298_K_kJ_mol": {"ωB97M-V": -89.7, "PW6B95-D3(BJ)": -90.6, "PBE0-D3(BJ)": -87.1, "r²SCAN-D4": -84.7, "range": "5.9 kJ/mol, 7% of their mean size", "signs": "agree"}, "entropy_at_298_K_J_mol_K": -195.5, "parting": ["Mo–Cl 2.47 Å, order 0.73", "Al–C 1.99 Å, order 1.00"], "forming": ["Mo–C 4.22 Å, order 0.00", "Al–Cl 2.39 Å, order 0.50"], "charge_on_the_first_reactants_atoms_e": 0.35}, {"what": "an intermediate that of the reacting bonds has only the old Al–C and the new Al–Cl, off the path that was found", "enthalpy_over_the_free_reactants_at_298_K_kJ_mol": {"ωB97M-V": 3.3, "PW6B95-D3(BJ)": 9.3, "PBE0-D3(BJ)": 4.5, "r²SCAN-D4": 2.4, "range": "6.9 kJ/mol, of values near zero", "signs": "agree"}, "entropy_at_298_K_J_mol_K": -174.3, "parting": ["Mo–Cl 4.72 Å, order 0.00", "Al–C 2.01 Å, order 0.91"], "forming": ["Mo–C 4.71 Å, order 0.00", "Al–Cl 2.30 Å, order 0.68"], "charge_on_the_first_reactants_atoms_e": 0.45, "spin_on_them": 0.0}]}], "rates": {"caution": "Some of these results are doubtful; see the notes after them.", "°C": [100, 200, 300, 400], "log10_rate_constant_cm3_per_molecule_and_s": {"ωB97M-V": [-19.4, -18.6, -18.0, -17.6], "PW6B95-D3(BJ)": [-19.7, -18.9, -18.3, -17.9], "PBE0-D3(BJ)": [-19.4, -18.6, -18.1, -17.7], "r²SCAN-D4": [-18.6, -18.0, -17.5, -17.2], "range": [1.1, 0.9, 0.8, 0.7]}, "ωB97M-V_log10_chance_per_collision": [-9.8, -9.1, -8.6, -8.2], "ωB97M-V_limited_at_300_°C_by": "a saddle", "ωB97M-V_tunnelling_factor_at_the_highest_saddle": [1.0, 1.0, 1.0, 1.0], "notes_on_the_results": {"caution": ["The other search's path has no rate, and may lie lower, so the real rate may be far higher than the one given."]}}, "doubts": ["Some of these results are doubtful; see the notes after them."], "notes_on_the_results": {"doubts": ["The singlet saddle mixes spins (⟨S²⟩ is 0.26 in ωB97M-V, for 0), so one determinant describes it poorly, and nothing was projected out.", "A complex mixes spins (⟨S²⟩ is 0.18 in ωB97M-V, for 0), so one determinant describes it poorly, and nothing was projected out.", "Only one of the two searches found the lowest saddle on the potential, which isn't the one here, and it found no other near it. So this pair's saddles are easily missed, and a far lower one may exist.", "The other search's path has no rate, and may lie lower, so the real rate may be far higher than the one given."]}, "run_times": ["search over shapes, conformers and spins, with the learned potential OrbMol-v2, 3 runs (10 to 23 atoms): 26 to 329 s each on 4 vCPUs (AMD EPYC).", "ωB97X-D3(BJ) relaxations and vibrations, and single points in four functionals, in PySCF, 2 runs (23 to 26 atoms): 3,498 to 4,443 s each on 16 vCPUs (Intel Xeon).", "ωB97X-D3(BJ) relaxations and vibrations, and single points in four functionals, in PySCF, 2 runs (10 to 13 atoms): 141 to 320 s each on 4 vCPUs (AMD EPYC).", "search over shapes, conformers and spins, with the learned potential OrbMol-v2 (26 atoms): 435 s on 16 vCPUs (AMD EPYC).", "search for a reaction's path, with the learned potential OrbMol-v2, 2 runs (36 atoms): 3,958 to 4,935 s each on 16 vCPUs (AMD EPYC).", "ωB97X-D3(BJ) saddle search and vibrations, and single points in four functionals, in PySCF, 3 runs (36 atoms): 31,969 to 45,046 s each on 32 vCPUs (AMD EPYC).", "ωB97X-D3(BJ) relaxation of a complex, its vibrations, and single points in four functionals, in PySCF, 5 runs (36 atoms): 7,197 to 31,581 s each on 32 vCPUs (AMD EPYC, Intel Xeon)."]}